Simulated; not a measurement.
{"subject": "a clean grain boundary", "material": "TiN (rock salt)", "boundary": "Σ29 (520)[001] symmetric tilt boundary", "method": "Plane-wave PAW DFT in our DFT code, at 0 K, without vibrations or spin–orbit coupling. The cell is a periodic bicrystal of 124 atoms, with two equivalent boundaries about 13 Å apart. r²SCAN relaxed its atoms (to 0.01 eV/Å, from a shaken start in place of the program's test for saddles) and its third vector, with the other two held at r²SCAN's bulk lattice. The boundary's energy is the bicrystal's excess over the perfect crystal, on the same k-points in the plane. The work of separation is the energy to part one boundary into two faces in the same repeat, so it has no plastic work and no larger reconstruction. The faces are as the cut leaves them, and may keep part of the boundary. They may also be rough, or rebuild within that repeat as they relax. r²SCAN relaxed the faces on a coarser mesh, and their energy is on the bicrystal's. The values in PBEsol and RPBE are single points on r²SCAN's structures, scaled evenly to each method's own bulk volume. The bicrystal's mesh has 72 k-points, a Gaussian smearing of 0.15 eV is extrapolated to none, and the smooth cutoff's middle is 510 eV in r²SCAN, 480 eV in PBEsol and 480 eV in RPBE. The search for lower electronic states was on for these energies.", "search": "Potentials only proposed the structures. 544 trials, many with annealing, varied the grains' slide and the boundary's number of atoms, in repeats of up to 2 coincidence cells, at the crystal's own composition. Most ran on the learned potential NEP89, and the learned potential PET-MAD ranked the best. The first two searches, which were independent, ended on the same energy. r²SCAN relaxed 5 candidates, and this is the lowest that ended soundly, or the simplest within 0.003 J/m² plus 0.7% of it. The cut is the weakest that the potential found in 729 trials, in the boundary's own repeat and a larger one. It tried flat and wavy cuts, and others from annealing which side each atom goes to, on a fitted count of broken bonds.", "lab_check": "Our energies of conducting compounds' boundaries have no lab check, as we found no usable measurement.", "our_tests": "These are of samples from all our crystals. Of 62 boundaries searched again, about three times as long and from other seeds, 4 fell by 3 to 5% in energy and no other by over 1%. In 30, grains 1.7 times as thick changed the energy by 1.3% on average (at most 6.5%), and the excess volume by 0.03 Å (10% of its mean). Relaxing 13 again, with no symmetry and the program's own tolerances and test for saddles, left 12 within 0.5%, while one grain of the other transformed. On six, VASP's r²SCAN was within 3% of our DFT code's in the work of separation, and in the energy within 4%, or 0.003 J/m² for a twin of 0.02.", "doubts": ["Its work of separation is an upper bound, as a larger repeat or a further search may find a weaker cut."], "geometry": {"relation": "The upper grain is the lower one turned by 180° about the boundary's normal.", "disorientation_deg": 43.6, "lower_grain's_directions": {"x": "[001]", "y": "[2-50]"}, "r²SCAN_lattice_constants_A": [4.232, 4.232, 4.232], "in_series": ["symmetric tilt about [001], at 43.6° (the tilt angle, which is 0° on (100))"]}, "boundary_energy_J_m2": {"r²SCAN": 1.987, "PBEsol": 2.111, "RPBE": 1.626}, "work_of_separation_J_m2": {"r²SCAN": 2.16, "PBEsol": 2.11, "RPBE": 1.4}, "agreement": "The methods agree on the sign of the boundary's energy, and span 24% of r²SCAN's value. The methods agree on the sign of the work of separation, and span 35% of r²SCAN's value.", "r²SCAN_plain_faces": {"about": "r²SCAN relaxed the perfect crystal's slab, 14 Å thick or more and in its smallest repeat, at the flat cut on this plane that the potential found weakest. Where the grains' planes differ, it's the mean of their two slabs. The work to those faces is the work of that cleaving less the boundary's energy.", "work_of_cleaving_the_perfect_crystal_J_m2": 4.26, "work_of_separation_to_those_faces_J_m2": 2.27}, "r²SCAN_form": {"about": "A bond joins unlike atoms within 2.64 Å, so any between like atoms go uncounted. An atom is disturbed if its nearest shells, of twelve or more atoms, lie, as a root mean square, over a tenth of the shortest bond from their places in either grain. A hole's radius is the distance from its middle to the nearest nucleus. Counts are for one boundary.", "excess_volume_A3_per_A2": 0.76, "repeat_in_coincidence_cells": 1, "repeat's_area_A2": 48.2, "the_boundary's_plane_is": "no mirror or glide plane", "disturbed_atoms_per_nm2": 58.1, "net_bonds_missing_per_nm2": 16.6, "bonds_cut_in_separation_per_nm2": 12.4, "shortest_distances_A": {"bicrystal": {"N–N": 2.73, "N–Ti": 1.95, "Ti–Ti": 2.81}, "bulk": {"N–N": 2.99, "N–Ti": 2.12, "Ti–Ti": 2.99}}, "roomiest_hole's_radius_A": {"bicrystal": 2.31, "bulk": 1.83}}, "r²SCAN_sites": {"about": "The 12 most disturbed of the boundary's unlike sites, and then the bulk's.", "columns": ["element", "height_over_the_boundary_A", "in_each_repeat", "bonds", "shortest_bond_A", "mean_bond_A", "voronoi_volume_A3", "bader_charge_e"], "rows": [["N", -0.03, 1, 5, 2.02, 2.09, 11.5, -1.75], ["Ti", 0.02, 1, 5, 2.04, 2.12, 11.7, 1.71], ["Ti", -0.07, 1, 5, 1.95, 2.07, 10.7, 1.75], ["N", -0.03, 1, 5, 2.0, 2.09, 10.8, -1.73], ["N", 1.23, 1, 5, 2.02, 2.09, 11.0, -1.74], ["Ti", 1.24, 1, 5, 2.08, 2.13, 11.6, 1.62], ["Ti", -1.63, 1, 5, 1.99, 2.07, 10.5, 1.63], ["Ti", 0.94, 1, 5, 1.98, 2.08, 12.0, 1.82], ["N", 0.8, 1, 5, 2.04, 2.12, 13.3, -1.77], ["Ti", -1.91, 1, 5, 1.95, 2.06, 11.6, 1.8], ["N", -1.61, 1, 5, 2.05, 2.08, 10.7, -1.7], ["N", -1.82, 1, 5, 1.95, 2.08, 12.3, -1.74], ["Ti", "bulk", null, 6, 2.12, 2.12, 9.5, 1.83], ["N", "bulk", null, 6, 2.12, 2.12, 9.5, -1.83]]}, "r²SCAN_other_forms": [{"repeat_in_coincidence_cells": 1, "boundary_energy_J_m2": 2.127, "excess_volume_A3_per_A2": 0.72}, {"repeat_in_coincidence_cells": 1, "boundary_energy_J_m2": 2.129, "excess_volume_A3_per_A2": 1.15}], "r²SCAN_structure": {"about": "The relaxed bicrystal, in Cartesian Å. One boundary lies at z = 12.94, and the other at about 0.", "cell": [[4.232, 0.0, 0.0], [2.116, 11.395, 0.0], [0.0, 0.0, 25.873]], "atoms": ["Ti 5.29 10.04 0.02", "N 5.29 8.15 0.80", "Ti 3.17 8.19 0.94", "N 1.06 1.65 1.23", "Ti 3.17 1.62 1.24", "Ti 5.29 6.17 1.61", "N 3.17 6.18 1.62", "Ti 3.17 11.05 1.84", "N 5.29 11.02 1.90", "N 1.06 4.37 2.64", "Ti 3.17 4.38 2.69", "N 3.17 9.04 2.74", "Ti 5.29 9.05 2.80", "N 3.17 2.39 3.17", "Ti 1.06 2.43 3.18", "Ti 3.17 7.07 3.59", "N 5.29 7.09 3.60", "Ti 3.17 0.43 3.91", "N 1.06 0.42 3.94", "N 3.17 5.14 4.49", "Ti 1.06 5.16 4.52", "Ti 3.17 9.83 4.68", "N 5.29 9.84 4.74", "Ti 3.17 3.12 5.21", "N 1.06 3.16 5.23", "N 3.17 7.89 5.57", "Ti 5.29 7.89 5.58", "N 3.17 1.18 5.92", "Ti 1.06 1.20 6.00", "N 5.29 5.93 6.41", "Ti 3.17 5.91 6.41", "Ti 5.29 10.64 6.67", "N 3.17 10.63 6.70", "N 3.17 3.96 7.21", "Ti 1.06 3.97 7.22", "N 5.29 8.68 7.50", "Ti 3.17 8.71 7.52", "Ti 3.17 1.97 7.92", "N 1.06 1.99 7.96", "Ti 5.29 6.69 8.30", "N 3.17 6.72 8.35", "N 3.17 0.03 8.69", "Ti 1.06 0.05 8.70", "N 1.06 4.73 9.19", "Ti 3.17 4.72 9.28", "Ti 5.29 9.46 9.43", "N 3.17 9.50 9.45", "Ti 1.06 2.70 9.81", "N 3.17 2.74 9.92", "Ti 3.17 7.58 10.24", "N 5.29 7.56 10.28", "N 1.06 0.87 10.82", "Ti 3.17 0.91 10.94", "Ti 5.29 5.76 11.03", "N 3.17 5.60 11.11", "Ti 3.17 10.25 11.30", "N 5.29 10.26 11.32", "N 3.17 8.47 12.33", "Ti 5.29 8.59 12.51", "Ti 3.17 6.47 12.86", "N 5.29 6.46 12.90", "N 3.17 1.37 12.90", "Ti 1.06 1.36 12.96", "N 1.06 3.24 13.74", "Ti 3.17 3.20 13.88", "N 5.29 9.74 14.16", "Ti 3.17 9.77 14.18", "Ti 1.06 5.22 14.54", "N 3.17 5.21 14.56", "Ti 3.17 0.34 14.77", "N 1.06 0.38 14.84", "N 5.29 7.02 15.58", "Ti 3.17 7.02 15.63", "N 3.17 2.36 15.67", "Ti 1.06 2.35 15.74", "N 3.17 9.01 16.11", "Ti 5.29 8.97 16.11", "Ti 3.17 4.33 16.53", "N 1.06 4.31 16.54", "Ti 3.17 10.97 16.85", "N 5.29 10.97 16.87", "N 3.17 6.25 17.43", "Ti 5.29 6.23 17.45", "Ti 3.17 1.57 17.62", "N 1.06 1.55 17.67", "Ti 3.17 8.27 18.14", "N 5.29 8.23 18.16", "N 3.17 3.50 18.50", "Ti 1.06 3.50 18.52", "N 3.17 10.21 18.86", "Ti 5.29 10.19 18.93", "N 1.06 5.46 19.35", "Ti 3.17 5.48 19.35", "Ti 1.06 0.75 19.61", "N 3.17 0.76 19.64", "N 3.17 7.44 20.14", "Ti 5.29 7.43 20.16", "N 1.06 2.72 20.43", "Ti 3.17 2.68 20.46", "Ti 3.17 9.42 20.86", "N 5.29 9.40 20.89", "Ti 1.06 4.70 21.23", "N 3.17 4.68 21.28", "N 3.17 11.36 21.63", "Ti 5.29 11.35 21.63", "N 5.29 6.67 22.13", "Ti 3.17 6.68 22.21", "Ti 1.06 1.93 22.37", "N 3.17 1.89 22.39", "Ti 5.29 8.70 22.75", "N 3.17 8.66 22.85", "Ti 3.17 3.81 23.18", "N 1.06 3.84 23.22", "N 5.29 10.52 23.76", "Ti 3.17 10.49 23.88", "Ti 1.06 5.64 23.97", "N 3.17 5.79 24.05", "Ti 3.17 1.15 24.24", "N 1.06 1.14 24.26", "N 3.17 2.93 25.27", "Ti 1.06 2.81 25.45", "Ti 3.17 4.92 25.80", "N 1.06 4.93 25.84", "N 3.17 10.02 25.84"]}, "run_times": ["search for the boundary's low forms, on the learned potential NEP89 (in LAMMPS) and the learned potential PET-MAD, 2 runs: 505 to 525 s each on 16 vCPUs (AMD EPYC, Intel Xeon).", "r²SCAN relaxation of the bulk, in our DFT code (2 atoms): 16 s on 16 vCPUs (AMD EPYC).", "r²SCAN relaxation of one form of the boundary, with single points of it and of the perfect crystal, in our DFT code, 4 runs (124 to 128 atoms): 461 to 1,095 s each on 16 vCPUs (AMD EPYC, AMD EPYC 9755, Intel Xeon).", "r²SCAN relaxation of one form of the boundary, with single points of it and of the perfect crystal, in our DFT code (244 atoms): 632 s on 32 vCPUs (AMD EPYC).", "r²SCAN single points of the bicrystal and the perfect crystal, in our DFT code (124 atoms): 1,192 s on 32 vCPUs (AMD EPYC).", "search for the weakest cut, on the learned potential PET-MAD, 2 runs (124 to 248 atoms): 149 to 222 s each on 16 vCPUs (AMD EPYC).", "r²SCAN relaxation and single point of the cleaved cell, in our DFT code (124 atoms): 2,757 s on 32 vCPUs (Intel Xeon).", "search for the weakest cut, by annealing on broken bonds and then on the learned potential PET-MAD, 2 runs (124 to 248 atoms): 204 to 477 s each on 16 vCPUs (AMD EPYC, Intel Xeon).", "r²SCAN relaxation and single point of the cleaved cell, in our DFT code (124 atoms): 80 s on one H100.", "PBEsol relaxation of the bulk, in our DFT code (2 atoms): 14 s on 16 vCPUs (AMD EPYC).", "PBEsol single points of the bicrystal and the perfect crystal, in our DFT code (124 atoms): 1,389 s on 16 vCPUs (Intel Xeon 6975P-C).", "PBEsol single point of the cleaved cell, in our DFT code (124 atoms): 54 s on one H100.", "RPBE relaxation of the bulk, in our DFT code (2 atoms): 17 s on 16 vCPUs (AMD EPYC).", "RPBE single points of the bicrystal and the perfect crystal, in our DFT code (124 atoms): 1,520 s on 16 vCPUs (Intel Xeon 6975P-C).", "RPBE single point of the cleaved cell, in our DFT code (124 atoms): 32 s on one H100.", "r²SCAN single points of the bicrystal and the perfect crystal, in our DFT code, 2 runs (124 to 128 atoms): 64 to 69 s each on one H100.", "search for the perfect crystal's weakest flat cut, on the learned potential PET-MAD (72 atoms): 36 s on 8 vCPUs (AMD EPYC).", "r²SCAN relaxation and single point of the cleaved cell, in our DFT code (72 atoms): 1,139 s on 16 vCPUs (AMD EPYC 9755)."]}